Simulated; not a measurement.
{"material": "F-43m InSb(110) on Cmc2₁ ZrGeTe₄(010)", "family": "junctions of semiconductors and insulators", "design": {"substrate": "ZrGeTe4", "film": "InSb", "fit": 1}, "method": "One abrupt interface between two stoichiometric slabs in vacuum, at 0 K, with the film strained to the substrate. Indices are on the axes of each space group's standard setting. Each crystal was relaxed beforehand in r²SCAN+rVV10 in VASP. The learned potential PET-MAD ranked its faces and endings, and with D3 chose the arrangement, and but for magnetic metals and some other magnets set the film's thinning and inner displacements and each slab's far face, which DFT holds as they are. r²SCAN+rVV10 in our DFT code (PAW, 480 eV, dipole correction) relaxed up to 6 Å on each side of the interface, and the same atoms of each slab alone, for up to three pairs of endings. The values are those of the pair with the highest work of separation less the cost of its two cuts, which is the potential's less what the bare slabs gain in DFT. Band edges are those of the unstrained bulk crystals in HSE06, plus any spin–orbit shift from r²SCAN in VASP, lined up by the atoms' potentials in each slab's middle, and followed to the interface along any field there.", "check_against_measurements": {"summary": "The valence offsets were compared with published measurements on 103 pairs, whatever face was measured, and the conduction offsets on 40, many of them derived from measured gaps. They were 0.91 and 0.93 eV off (root mean square). Half of the valence offsets were within 0.38 eV, but 19 missed by over 1 eV, and the worst by 3.9 eV. Sorted afterwards, those with a face that is said to be made neutral by a partly filled plane, or with a warning of a field, did no better than predicting no change, and those with a gap of over 6 eV were about 1.2 eV off. The work and the dipole are unchecked. About a fifth of the library was added after this comparison: most of its magnets, ordered alloys and semimetals, every crystal of over 24 atoms, and those with Pr, Nd or a noble gas.", "properties": {"valence offset": {"bar": "missed, with a mean error in a change of 0.92 eV, against a bar of 0.35 and 1.76 for predicting no change", "least_change_taken_as_resolved": "0.95 eV"}, "conduction offset": {"bar": "missed, with a mean error in a change of 0.70 eV, against a bar of 0.35 and 1.42 for predicting no change", "least_change_taken_as_resolved": "0.95 eV"}}}, "known_limit": "Our DFT code often warns that a k-mesh, which is shifted off Γ, lacks the crystal's symmetry. For 107 bulk crystals with that warning, the HSE06 gaps were within 0.1 eV of VASP's. Its effect on the slabs is untested.", "warnings": ["Spin–orbit coupling may close or invert ZrGeTe₄'s gap, which these edges don't allow for, so they may be out by a few tenths of an eV.", "Nothing tests how far the two crystals would react in time, or whether this interface could be grown. Other faces, endings or oxygen contents can give very different values."], "caution": "Some of these results are doubtful; see the notes after them.", "substrate": {"formula": "ZrGeTe4", "space_group": "Cmc2_1", "lattice_lengths_A": [3.995, 16.255, 11.091], "face": "(010)", "cells_in_the_ending": 1, "outer_planes_before_relaxing": "Te, Te at 1.3 Å, Te at 1.7 Å, Zr at 2.2 Å", "on_the_relaxed_bare_face": "each element's outermost atom lies at a depth of 0.0 Å for Te, 2.2 Å for Zr and 3.4 Å for Ge", "hse06_gap_eV": 0.64, "r2scan_rvv10_gap_without_spin_orbit_coupling_eV": 0.45, "spin_orbit_coupling_included": true, "bare_ionisation_energy_eV": 4.75, "bare_electron_affinity_eV": 4.12}, "film": {"formula": "InSb", "space_group": "F-43m", "lattice_lengths_A": [6.528, 6.528, 6.528], "face": "(110)", "cells_in_the_ending": 1, "outer_planes_before_relaxing": "InSb, InSb at 2.3 Å", "on_the_relaxed_bare_face": "each element's outermost atom lies at a depth of 0.0 Å for Sb and 0.8 Å for In", "note": "The lattice lengths are the unstrained crystal's, and the bare levels the strained film's.", "hse06_gap_eV": 0.09, "r2scan_rvv10_gap_without_spin_orbit_coupling_eV": 0.09, "spin_orbit_coupling_included": true, "bare_ionisation_energy_eV": 4.56, "bare_electron_affinity_eV": 4.47}, "fit": "3 cells of InSb(110) on 2 of ZrGeTe₄(010), with [1-1-2] along [100], in 88.6 Å² and 132 atoms; the film is strained by −0.1% and −1.9% in the plane and +0.8% along its normal", "values": {"valence_offset_eV": -0.43, "conduction_offset_eV": -0.98, "work_of_separation_J_per_m2": 0.18, "shortest_distance_across_A": 2.8, "interface_dipole_eV": -0.62, "alignment": "a broken gap (type III), with the lower conduction edge in InSb and the higher valence edge in ZrGeTe₄"}, "standard_errors": {"valence_offset_eV": 0.2, "conduction_offset_eV": 0.2, "interface_dipole_eV": 0.2}, "definitions": {"valence_offset_eV": "The film's valence edge less the substrate's.", "conduction_offset_eV": "The film's conduction edge less the substrate's.", "work_of_separation_J_per_m2": "The energy to part the interface into two relaxed slabs, with the film still strained.", "shortest_distance_across_A": "The shortest distance between an atom of the substrate and one of the film.", "interface_dipole_eV": "How far joining raises the film's levels against the substrate's, from where a common vacuum level puts them.", "standard_errors": "Rough allowances for tied endings, a field in a slab, charge in r²SCAN's bands or a semimetal's gap on the k-mesh. They aren't statistical, and leave out the method's own error."}, "search": ["the learned potential PET-MAD, with D3's dispersion, relaxed 32 placings, and has a work of separation of 0.22 J/m² for this one", "ZrGeTe₄ ends, before relaxing and in one cell of its face, in Te, Te at 1.3 Å, Te at 1.7 Å, Zr at 2.2 Å", "InSb ends, before relaxing and in one cell of its face, in InSb, InSb at 2.3 Å"], "other_endings": [], "bonding": "shortest distance across 2.80 Å (Sb–Te, the film's atom first); contacts within 1.17 times their covalent radii and 0.7 Å of both atoms' shortest: Sb–Te 1.1 per nm² at 2.80 Å, In–Te 1.1 per nm² at 2.90 Å", "structure": {"cell_A": [[7.99, 0.0, 0.0], [0.0, 11.091, 0.0], [0.0, 0.0, 60.48]], "symbols": "Te Te Te Zr Te Ge Ge Te Zr Te Te Te Te Te Te Zr Te Ge Ge Te Zr Te Te Te Te Te Te Zr Te Ge Ge Te Zr Te Te Te Te Te Te Zr Te Ge Ge Te Zr Te Te Te Te Te Te Zr Te Ge Ge Te Zr Te Te Te Te Te Te Zr Te Ge Ge Te Zr Te Te Te In Sb In Sb In Sb In Sb In Sb In Sb In Sb In Sb In Sb In Sb In Sb In Sb In Sb In Sb In Sb In Sb In Sb In Sb In Sb In Sb In Sb In Sb In Sb In Sb In Sb In Sb In Sb In Sb In Sb In Sb", "substrate_atoms": 72, "positions_from_the_learned_potential_A": [[4.0, 10.73, 6.8], [4.0, 2.08, 8.04], [1.99, 8.04, 8.39], [2.0, 0.02, 8.92], [2.0, 4.7, 10.04], [3.99, 7.69, 10.15], [2.0, 2.13, 10.84], [4.0, 10.26, 10.96], [4.0, 5.55, 12.06], [4.0, 2.52, 12.58], [2.0, 7.61, 12.91], [2.0, 5.22, 14.25], [2.0, 10.76, 14.84], [2.0, 2.07, 16.17], [0.0, 8.07, 16.5], [4.0, 0.01, 17.02], [0.0, 4.7, 18.16], [2.0, 7.66, 18.26], [0.0, 2.12, 18.96], [2.0, 10.24, 19.06], [2.0, 5.55, 20.19], [2.0, 2.52, 20.71], [4.0, 7.61, 21.04], [4.0, 5.22, 22.37], [4.0, 10.76, 22.97], [4.0, 2.07, 24.3], [2.0, 8.07, 24.63], [2.0, 11.08, 25.13], [2.03, 4.68, 26.27], [3.96, 7.7, 26.41], [2.01, 2.1, 27.01], [4.01, 10.27, 27.17], [3.91, 5.59, 28.38], [4.01, 2.46, 28.81], [1.98, 7.67, 28.98], [2.11, 4.52, 30.56], [0.01, 10.73, 6.8], [0.0, 2.08, 8.04], [5.99, 8.04, 8.39], [5.99, 0.02, 8.92], [5.99, 4.7, 10.04], [7.99, 7.69, 10.15], [5.99, 2.13, 10.84], [0.0, 10.26, 10.96], [7.99, 5.55, 12.06], [7.99, 2.52, 12.58], [5.99, 7.61, 12.91], [5.99, 5.22, 14.25], [5.99, 10.76, 14.84], [5.99, 2.07, 16.17], [4.0, 8.07, 16.5], [7.99, 0.01, 17.02], [4.0, 4.7, 18.16], [5.99, 7.66, 18.26], [4.0, 2.12, 18.96], [5.99, 10.24, 19.06], [5.99, 5.55, 20.19], [5.99, 2.52, 20.71], [7.99, 7.61, 21.04], [7.99, 5.22, 22.37], [7.99, 10.76, 22.97], [7.99, 2.07, 24.3], [5.99, 8.07, 24.63], [5.99, 11.08, 25.11], [5.99, 4.77, 26.33], [0.04, 7.69, 26.42], [6.0, 2.17, 26.98], [7.98, 10.27, 27.16], [0.12, 5.54, 28.34], [7.98, 2.46, 28.73], [6.01, 7.64, 29.11], [6.02, 5.2, 30.38], [3.14, 5.01, 52.86], [2.94, 2.36, 53.68], [6.7, 5.33, 51.15], [1.39, 6.22, 51.06], [2.76, 5.3, 48.77], [2.76, 2.5, 48.77], [6.75, 5.3, 46.44], [1.43, 6.2, 46.44], [2.76, 5.3, 44.12], [2.76, 2.5, 44.12], [6.75, 5.3, 41.79], [1.43, 6.2, 41.79], [2.76, 5.3, 39.47], [2.76, 2.5, 39.47], [6.75, 5.3, 37.14], [1.43, 6.2, 37.14], [2.77, 5.22, 34.88], [2.72, 2.44, 34.82], [6.87, 4.97, 33.15], [1.36, 6.23, 32.67], [5.81, 8.71, 52.86], [5.6, 6.06, 53.68], [1.37, 9.02, 51.15], [4.05, 9.91, 51.06], [5.42, 9.0, 48.77], [5.42, 6.2, 48.77], [1.42, 9.0, 46.44], [4.09, 9.89, 46.44], [5.42, 9.0, 44.12], [5.42, 6.2, 44.12], [1.42, 9.0, 41.79], [4.09, 9.89, 41.79], [5.42, 9.0, 39.47], [5.42, 6.2, 39.47], [1.42, 9.0, 37.14], [4.09, 9.89, 37.14], [5.28, 9.16, 34.64], [5.33, 6.33, 34.97], [1.83, 9.01, 32.73], [4.35, 9.84, 31.99], [0.48, 1.32, 52.86], [0.27, 9.75, 53.68], [4.04, 1.63, 51.15], [6.72, 2.52, 51.06], [0.09, 1.6, 48.77], [0.1, 9.89, 48.77], [4.09, 1.6, 46.44], [6.76, 2.5, 46.44], [0.09, 1.6, 44.12], [0.1, 9.89, 44.12], [4.09, 1.6, 41.79], [6.76, 2.5, 41.79], [0.09, 1.6, 39.47], [0.1, 9.89, 39.47], [4.09, 1.6, 37.14], [6.76, 2.5, 37.14], [0.02, 1.57, 34.79], [0.07, 9.84, 34.78], [4.4, 1.43, 32.82], [6.99, 2.32, 32.27]], "relaxed_positions_A": [[4.0, 10.73, 6.8], [4.0, 2.08, 8.04], [1.99, 8.04, 8.39], [2.0, 0.02, 8.92], [2.0, 4.7, 10.04], [3.99, 7.69, 10.15], [2.0, 2.13, 10.84], [4.0, 10.26, 10.96], [4.0, 5.55, 12.06], [4.0, 2.52, 12.58], [2.0, 7.61, 12.91], [2.0, 5.22, 14.25], [2.0, 10.76, 14.84], [2.0, 2.07, 16.17], [0.0, 8.07, 16.5], [4.0, 0.01, 17.02], [0.0, 4.7, 18.16], [2.0, 7.66, 18.26], [0.0, 2.12, 18.96], [2.0, 10.24, 19.06], [2.0, 5.55, 20.19], [2.0, 2.52, 20.71], [4.0, 7.61, 21.04], [4.0, 5.22, 22.37], [4.0, 10.76, 22.97], [4.0, 2.07, 24.3], [2.0, 8.07, 24.63], [2.01, 11.09, 25.15], [2.03, 4.7, 26.29], [3.96, 7.69, 26.41], [2.02, 2.11, 27.05], [4.01, 10.26, 27.17], [3.9, 5.59, 28.39], [4.02, 2.45, 28.85], [1.98, 7.71, 29.02], [2.12, 4.51, 30.59], [0.01, 10.73, 6.8], [0.0, 2.08, 8.04], [5.99, 8.04, 8.39], [5.99, 0.02, 8.92], [5.99, 4.7, 10.04], [7.99, 7.69, 10.15], [5.99, 2.13, 10.84], [0.0, 10.26, 10.96], [7.99, 5.55, 12.06], [7.99, 2.52, 12.58], [5.99, 7.61, 12.91], [5.99, 5.22, 14.25], [5.99, 10.76, 14.84], [5.99, 2.07, 16.17], [4.0, 8.07, 16.5], [7.99, 0.01, 17.02], [4.0, 4.7, 18.16], [5.99, 7.66, 18.26], [4.0, 2.12, 18.96], [5.99, 10.24, 19.06], [5.99, 5.55, 20.19], [5.99, 2.52, 20.71], [7.99, 7.61, 21.04], [7.99, 5.22, 22.37], [7.99, 10.76, 22.97], [7.99, 2.07, 24.3], [5.99, 8.07, 24.63], [5.98, 11.09, 25.12], [5.99, 4.76, 26.38], [0.03, 7.68, 26.41], [6.01, 2.15, 27.01], [7.97, 10.26, 27.16], [0.11, 5.55, 28.37], [8.0, 2.47, 28.76], [6.01, 7.65, 29.09], [6.02, 5.27, 30.44], [3.13, 4.99, 52.89], [2.92, 2.33, 53.72], [6.69, 5.3, 51.19], [1.38, 6.19, 51.09], [2.74, 5.28, 48.8], [2.75, 2.47, 48.8], [6.74, 5.28, 46.48], [1.41, 6.17, 46.48], [2.74, 5.28, 44.15], [2.75, 2.47, 44.15], [6.74, 5.28, 41.83], [1.41, 6.17, 41.83], [2.74, 5.28, 39.5], [2.75, 2.47, 39.5], [6.74, 5.28, 37.18], [1.41, 6.17, 37.18], [2.74, 5.21, 34.9], [2.71, 2.42, 34.85], [6.87, 4.95, 33.19], [1.34, 6.21, 32.67], [5.79, 8.68, 52.89], [5.58, 6.03, 53.72], [1.36, 9.0, 51.19], [4.04, 9.89, 51.09], [5.4, 8.97, 48.8], [5.41, 6.17, 48.8], [1.41, 8.97, 46.48], [4.08, 9.87, 46.48], [5.4, 8.97, 44.15], [5.41, 6.17, 44.15], [1.41, 8.97, 41.83], [4.08, 9.87, 41.83], [5.4, 8.97, 39.5], [5.41, 6.17, 39.5], [1.41, 8.97, 37.18], [4.08, 9.87, 37.18], [5.28, 9.13, 34.67], [5.3, 6.31, 35.0], [1.81, 8.99, 32.72], [4.36, 9.82, 32.03], [0.47, 1.29, 52.89], [0.26, 9.73, 53.72], [4.02, 1.61, 51.19], [6.7, 2.49, 51.09], [0.08, 1.58, 48.8], [0.08, 9.87, 48.8], [4.07, 1.58, 46.48], [6.74, 2.47, 46.48], [0.08, 1.58, 44.15], [0.08, 9.87, 44.15], [4.07, 1.58, 41.83], [6.74, 2.47, 41.83], [0.08, 1.58, 39.5], [0.08, 9.87, 39.5], [4.07, 1.58, 37.18], [6.74, 2.47, 37.18], [0.01, 1.54, 34.83], [0.07, 9.82, 34.81], [4.41, 1.41, 32.86], [7.0, 2.3, 32.31]], "largest_force_eV_per_A": 0.025}, "notes_on_the_results": {"warnings": ["r²SCAN inverts InSb's bands, at least with spin–orbit coupling, so its shifts are those of its p and s levels at Γ, which were told apart once beforehand. Its edges are less sure for that.", "In r²SCAN's narrower gaps the two crystals' bands overlap, so charge that passes between them may make the offsets too small."]}, "run_times": ["structure search with the learned potential PET-MAD and D3 (132 atoms): 250 s on 16 vCPUs (AMD EPYC).", "r²SCAN+rVV10 potentials and edges of a bulk crystal in our DFT code, 2 runs (2 to 12 atoms): 5 to 12 s each on 16 vCPUs (AMD EPYC).", "HSE06 band edges of a bulk crystal in our DFT code, 2 runs (2 to 12 atoms): 6 to 29 s each on 16 vCPUs (AMD EPYC).", "r²SCAN+rVV10 relaxation of a slab in our DFT code, 3 runs (60 to 132 atoms): 65 to 306 s each on 16 vCPUs (AMD EPYC).", "r²SCAN+rVV10 single point of a slab in our DFT code, 3 runs (60 to 132 atoms): 46 to 243 s each on 16 vCPUs (AMD EPYC, Intel Xeon)."]}